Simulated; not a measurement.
{"formula": "Sc2Ni2Zn3", "space_group": "C2/m", "property": "plasma frequency and Fermi velocity", "method": {"name": "r²SCAN", "program": "The DFT code and BoltzTraP2 26.3.1", "known_error": "In our tests on 28 metals, its plasma frequencies missed the measured ones by 13% in the median and were mostly too high, most of all in the magnets Fe and FeSn, at 1.7 and 2.6 times the measured."}, "notes": ["BoltzTraP2 interpolated the bands from 1411 irreducible k-points. The sums over the Fermi surface are at 300 K, without spin–orbit coupling. The plasma frequency is Drude's, unscreened. All electrons are taken to have one mean free path λ, which isn't calculated. Correlations that make electrons heavier are left out."], "values": {"plasma_frequency_eV": 4.19, "rms_fermi_velocity_1e5_m_per_s": 4.47, "resistivity_times_mean_free_path_1e-16_ohm_m2": 13.4, "lowest_plasma_frequency_eV": 3.35, "highest_plasma_frequency_eV": 5.03, "resistivity_times_mean_free_path_along_best_axis_1e-16_ohm_m2": 9.84, "resistivity_times_mean_free_path_along_worst_axis_1e-16_ohm_m2": 19.6}, "structure": {"cell": {"a": 8.818, "b": 3.991, "c": 6.484, "beta": 111.96}, "sites": [["Sc", "4i", 0.3578, 0, 0.2242], ["Ni", "4i", 0.3589, 0, 0.8086], ["Zn", "2a", 0, 0, 0], ["Zn", "4i", 0.1312, 0, 0.4425]], "relaxed_in": "r²SCAN", "starting_structure": "a guess, made by putting other elements into another crystal's structure, and relaxing or resizing it with learned potentials"}, "ground_state": {"method": "r²SCAN", "program": "dft", "energy_above_hull_meV_per_atom": 0, "magnetic_order": "none"}, "notes_on_the_results": {"notes": ["The plasma frequency is 5.03 eV along b, 4.01 at 18° from the normal to the ab plane and 3.35 at 18° from a, with a root mean square of 4.19. On their own k-mesh, these sums have 0.51 states per eV and atom at the Fermi level.", "The resistivity times λ is 9.84 × 10⁻¹⁶ Ω m² along b, 14.0 at 19° from the normal to the ab plane and 19.6 at 19° from a, with a harmonic mean of 13.4."]}, "run_times": {"this_property": ["r²SCAN single point with band energies, 5 runs (7 atoms, 400 k-points): from 10 s (bands at 199 k-points) to 20 s (bands at 1,411 k-points) on 16 vCPUs, summing to 66 s.", "BoltzTraP2, band interpolation and Boltzmann transport, 3 runs (7 atoms, 5 bands): from 6 s (199 irreducible k-points) to 12 s (1,411 irreducible k-points) on 4 vCPUs (AMD EPYC), summing to 25 s.", "Together these used 19 vCPU-minutes."]}}